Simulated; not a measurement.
{"formula": "FrLiSO3·2H2O", "space_group": "Cm", "property": "band gap", "method": {"name": "HSE06, without phonons or spin–orbit coupling, but for the values that name the coupling", "program": "dft", "known_error": "In our tests on crystals other than halides to which it gave 4 to 6 eV, HSE06 missed 14 measured band gaps by 0.4 eV on average, nearly always too narrow, and 28 edges of absorption by as much, either way."}, "notes": ["HSE06's band edges were sought on its k-mesh, at points where the ground state's bands lie at or near their edges, and where its own levels pointed to a narrower gap. So a place that symmetry doesn't fix is usually taken from those bands, and is only rough.", "The change that spin–orbit coupling makes to the gap is from HSE06 made self-consistent with it.", "Coordinates of k are in the reciprocal axes of the conventional cell.", "The remaining notes are on the crystal's structure and ground state.", "Nearly all the compounds of Fr from which the hull is built are copies of like elements' compounds, so a missing competing phase is likelier than usual."], "values": {"band_gap_eV": 5.54, "gap_type": "indirect", "valence_top_at": "zone-boundary point k = (1, 0, −0.5)", "conduction_bottom_at": "Γ", "least_direct_gap_eV": 6.05, "least_direct_gap_at": "near k = (0.21, 0, 0.01)", "band_gap_with_spin_orbit_eV": 5.54, "least_direct_gap_with_spin_orbit_eV": 6.04}, "structure": {"cell": {"a": 12.153, "b": 5.703, "c": 4.777, "beta": 109.08}, "sites": [["Fr", "2a", 0, 0, 0], ["Li", "2a", 0.3255, 0, 0.3859], ["H", "2a", 0.5433, 0, 0.4413], ["H", "2a", 0.5454, 0, 0.7757], ["H", "4b", 0.2442, 0.1338, 0.7965], ["S", "2a", 0.7409, 0, 0.2869], ["O", "2a", 0.2361, 0, 0.6623], ["O", "2a", 0.4939, 0, 0.5685], ["O", "2a", 0.6073, 0, 0.1631], ["O", "4b", 0.2785, 0.2856, 0.1468]], "relaxed_in": "r²SCAN", "starting_structure": "a guess, made by putting other elements into another crystal's structure, with its cell estimated from like compounds, by learned potentials and a fit to DFT's volumes"}, "ground_state": {"method": "r²SCAN", "program": "dft", "energy_above_hull_meV_per_atom": 47, "band_gap_eV": 4.71, "band_gap_with_spin_orbit_eV": 4.71, "magnetic_order": "none"}, "run_times": {"this_property": ["HSE06 single point with band energies, 2 runs (12 atoms): 12 s (32 k-points, bands at 5 k-points) and 13 s (30 k-points, bands at 1 k-point) on 16 vCPUs (Intel Xeon).", "HSE06+SOC single point with band energies (12 atoms, 30 k-points, bands at 1 k-point): 94 s on 32 vCPUs (Intel Xeon).", "Together these used 57 vCPU-minutes."]}}